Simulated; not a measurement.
{"property": "how strain changes a point defect's energies", "host": "polar orthorhombic HfO2", "formula": "HfO2", "defect": "F on a site of O paired with a vacancy of O", "symbol": "F_O–v_O", "method": "Plane-wave PAW DFT, in a supercell of 144 sites with one k-point away from Γ, Gaussian smearing of 0.01 eV and no symmetry, at 0 K and without vibrations, dispersion or spin–orbit coupling. Each charge starts from its own lowest site, structure and spin, which a search of many sites, rebonded shapes and random moves had found in r²SCAN and HSE06, without strain and with an older build. HSE06 relaxed the atoms to 0.005 eV/Å without strain, and to 0.01 at each strain of the series. DD-r²SCAN and r²SCAN each moved the atoms again, without strain. Each method has its own lattice and elastic constants, and its cutoff's middle is 510 eV in HSE06, 570 eV in DD-r²SCAN and 570 eV in r²SCAN. DD-r²SCAN is a dielectric-dependent global hybrid on r²SCAN, whose 21.2% of exact exchange is the inverse of r²SCAN's optical permittivity. Each relaxed cell was searched for lower electronic states, with an open shell's net spin held. A strained one starts from the unstrained structure and magnetic order, so another form may come lower under strain. Dipoles come from the stress less the perfect supercell's, averaged over the defect's own symmetry. Charged formation energies have Kumagai and Oba's correction, with r²SCAN's static permittivity and its slope in the strain. Their dipoles take the band edge's own slope, in place of the program's estimated offset.", "known_error": "Against measurements, and as a share of their mean size, HSE06 missed the volumes of 12 dopants in Si, Ge, GaAs and diamond by 20% on average, the pressure shifts of 16 levels in Si, Ge, GaAs and InP by 19%, and the traceless dipoles of 6 defects in Si and diamond by 26%, with every clear sign right. Most of those levels' shifts are largely the band's own. No other host was checked, and so no oxide or nitride.", "definitions": "Strain and stress are positive in tension. The conventional cell's a lies along x and its b in the plane of x and y, and tensors are listed as xx, yy, zz, yz, xz and xy. The elastic dipole is minus the formation energy's slope in the strain, with the atoms' chemical potentials fixed. The relaxation volume is that energy's slope in the pressure, where 1 Å³ is 6.24 meV/GPa. It's the crystal's change of volume at a fixed number of sites. An atom's listed neighbours are only its nearest, and may leave out bonds that are over about a tenth longer. So these volumes and the series leave out the new site that a vacancy's atom may take elsewhere, which its formation volume and enthalpy would include. A charged defect's values depend on where its electrons go, and have the Fermi level tied to the valence band's top unless they name the conduction band. Where a strain splits either edge, dipoles and slopes take its mean, while the series takes the highest valence state and the lowest conduction one. Under biaxial strain the crystal is a film on the named plane with a free face, and under uniaxial stress a bar along the named direction with free sides, both by linear elasticity. The values hold only for the printed form and its copies under the host's symmetry. Any form on an unlike site or along an unlike bond wasn't strained, though it can lie close in energy and have slopes of the other sign.", "notes": ["By the search it can also take the charge -3, +2 and +3, at which it wasn't strained.", "All the methods share a supercell and k-point that needn't have the host's symmetry. Where an unpaired electron has nearly equal orbitals to choose from, that can pick one or turn the dipole."], "host_crystal": {"space_group": "Pca2_1", "a_b_c_Å": {"HSE06": [5.245, 5.034, 5.061], "DD-r²SCAN": [5.226, 5.017, 5.043], "r²SCAN": [5.246, 5.03, 5.059]}, "volume_per_atom_Å3": {"HSE06": 11.14, "DD-r²SCAN": 11.02, "r²SCAN": 11.12}, "bulk_modulus_GPa": {"HSE06": 222, "DD-r²SCAN": 235, "r²SCAN": 223}, "elastic_constants_in_HSE06_GPa": {"C11": 384, "C12": 146, "C13": 108, "C22": 425, "C23": 134, "C33": 416, "C44": 100, "C55": 93, "C66": 137}, "band_gap_eV": {"HSE06": 6.09, "DD-r²SCAN": 6.9, "r²SCAN": 4.94}, "gap_under_pressure_meV_per_GPa": {"HSE06": 8.8, "DD-r²SCAN": 11.3, "r²SCAN": 11.1}, "dipole_to_add_per_unit_charge_for_the_conduction_band_in_HSE06_eV": [-0.1, 2.9, 3.4, 0.0, 0.0, 0.0]}, "states": [{"charge": 1, "net_spin_μB": 0, "structure_in_HSE06": {"point_group_within_0.1_Å": "1", "in_words": "One F has 3 Hf at 2.14 to 2.29 Å and 1 O at 2.50 Å, and lies on a site of O, which in the perfect crystal has 3 neighbours at a mean 2.10 Å. A site of O, which in the perfect crystal has 4 neighbours at a mean 2.18 Å, is empty, with 4 Hf at 2.07 to 2.32 Å from its middle.", "nearest_atoms_Å": ["F -0.27 -1.21 -0.99", "Hf -1.09 2.16 -0.24", "Hf -0.80 -0.15 2.23", "Hf -1.19 -2.98 -0.22", "Hf 1.57 -0.11 -0.20", "Hf -0.82 -0.10 -2.88", "Hf 1.87 2.25 2.31", "O 0.46 1.14 -1.47"]}, "Bader_charges_and_volumes_in_HSE06": "F -0.83 e and 11.0 Å³; the perfect host's Hf +2.78 e and 9.7 Å³; the perfect host's O -1.39 e and 11.9 Å³", "elastic_dipole_eV": {"HSE06": [0.0, -2.8, -3.4, -0.6, 1.9, 3.5], "DD-r²SCAN": [-0.4, -3.2, -3.8, -0.5, 1.8, 3.5], "r²SCAN": [-0.4, -2.9, -3.8, -0.5, 1.8, 3.4]}, "relaxation_volume_Å3": {"HSE06": -1.4, "DD-r²SCAN": -1.6, "r²SCAN": -1.7}, "relaxation_volume_with_the_Fermi_level_at_the_conduction_band_Å3": {"HSE06": 0.0, "DD-r²SCAN": 0.2, "r²SCAN": 0.1}, "slopes_of_the_formation_energy": {"meV_per_%_of_biaxial_strain": {"(0 0 1)": {"HSE06": 9, "DD-r²SCAN": 12, "r²SCAN": 10}}, "meV_per_%_of_strain_under_uniaxial_stress": {"[1 0 0]": {"HSE06": -13, "DD-r²SCAN": -13, "r²SCAN": -11}}}}, {"charge": 0, "net_spin_μB": 1, "structure_in_HSE06": {"point_group_within_0.04_Å": "1", "in_words": "One F has 3 Hf at 2.13 to 2.33 Å, and lies 0.18 Å from a site of O, which in the perfect crystal has 3 neighbours at a mean 2.10 Å. A site of O, which in the perfect crystal has 4 neighbours at a mean 2.18 Å, is empty, with 3 Hf at 1.99 to 2.10 Å and 1 Hf at 2.28 Å from its middle. The largest moments, in μB, are 0.26 on Hf, 0.18 on Hf, 0.14 on Hf and 0.13 on Hf.", "nearest_atoms_Å": ["F -0.27 -1.24 -1.05", "Hf -1.05 2.13 -0.15", "Hf -0.80 -0.09 2.25", "Hf 1.47 -0.04 -0.08", "Hf -1.21 -2.94 -0.17", "Hf -0.83 -0.06 -2.83", "Hf 1.86 2.26 2.32"]}, "Bader_charges_and_volumes_in_HSE06": "F -0.84 e and 10.8 Å³", "elastic_dipole_eV": {"HSE06": [-1.4, -0.3, -1.2, -0.5, 1.4, 3.9], "DD-r²SCAN": [-1.4, -0.4, -1.5, -0.5, 1.4, 4.0], "r²SCAN": [-1.6, -0.4, -1.5, -0.4, 1.3, 3.7]}, "relaxation_volume_Å3": {"HSE06": -0.7, "DD-r²SCAN": -0.8, "r²SCAN": -0.9}, "slopes_of_the_formation_energy": {"meV_per_%_of_biaxial_strain": {"(0 0 1)": {"HSE06": 10, "DD-r²SCAN": 9, "r²SCAN": 11}}, "meV_per_%_of_strain_under_uniaxial_stress": {"[1 0 0]": {"HSE06": 11, "DD-r²SCAN": 11, "r²SCAN": 12}}}}, {"charge": -1, "net_spin_μB": 0, "structure_in_HSE06": {"point_group_within_0.1_Å": "1", "in_words": "One F has 3 Hf at 2.13 to 2.35 Å, and lies 0.27 Å from a site of O, which in the perfect crystal has 3 neighbours at a mean 2.10 Å. A site of O, which in the perfect crystal has 4 neighbours at a mean 2.18 Å, is empty, with 3 Hf at 1.90 to 2.05 Å and 1 Hf at 2.25 Å from its middle.", "nearest_atoms_Å": ["F 0.25 -1.27 -1.09", "Hf 1.02 2.09 -0.06", "Hf -1.36 0.02 0.02", "Hf 0.81 -0.06 2.25", "Hf 1.22 -2.90 -0.12", "Hf 0.83 -0.03 -2.80", "Hf -1.84 2.26 2.33"]}, "Bader_charges_and_volumes_in_HSE06": "F -0.84 e and 10.7 Å³", "elastic_dipole_eV": {"HSE06": [-1.0, 3.0, 3.0, -0.7, -0.6, -4.0], "DD-r²SCAN": [-0.8, 3.1, 2.9, -0.7, -0.5, -4.2], "r²SCAN": [-1.2, 2.6, 2.8, -0.7, -0.6, -3.8]}, "relaxation_volume_Å3": {"HSE06": 1.1, "DD-r²SCAN": 1.1, "r²SCAN": 0.9}, "relaxation_volume_with_the_Fermi_level_at_the_conduction_band_Å3": {"HSE06": -0.3, "DD-r²SCAN": -0.7, "r²SCAN": -0.8}, "slopes_of_the_formation_energy": {"meV_per_%_of_biaxial_strain": {"(0 0 1)": {"HSE06": -2, "DD-r²SCAN": -5, "r²SCAN": 3}}, "meV_per_%_of_strain_under_uniaxial_stress": {"[1 0 0]": {"HSE06": 23, "DD-r²SCAN": 22, "r²SCAN": 25}}}}], "levels": [{"transition": "(+1/0)", "above_the_valence_band_eV": {"HSE06": 5.08, "DD-r²SCAN": 5.52, "r²SCAN": 4.22}, "growth_of_its_distance_from_the_valence_band_meV_per_GPa": {"HSE06": 4, "DD-r²SCAN": 5, "r²SCAN": 5}, "growth_of_its_distance_from_the_conduction_band_meV_per_GPa": {"HSE06": 4, "DD-r²SCAN": 6, "r²SCAN": 6}}, {"transition": "(0/-1)", "above_the_valence_band_eV": {"HSE06": 5.29, "DD-r²SCAN": 5.79, "r²SCAN": 4.47}, "growth_of_its_distance_from_the_valence_band_meV_per_GPa": {"HSE06": 11, "DD-r²SCAN": 12, "r²SCAN": 11}, "growth_of_its_distance_from_the_conduction_band_meV_per_GPa": {"HSE06": -3, "DD-r²SCAN": -1, "r²SCAN": 0}}], "agreement_of_the_methods": "Each of the defect's volumes and slopes has 3 methods. Of the 12 that aren't close to zero, they agree on every sign, and their range is a median 16% of the largest size. They agree on the order of the charges' volumes.", "series_in_HSE06": {"hydrostatic_pressure": {"volume_change_%": [-1.5, 0.0, 1.5], "pressure_GPa": [3.48, 0.0, -3.15], "band_gap_eV": [6.121, 6.085, 6.062], "charge_+1": {"change_in_formation_energy_meV": [-36, 0, 24], "the_same_at_the_conduction_band_meV": [0, 0, 1], "mean_distance_from_F_to_its_3_nearest_Hf_Å": [2.216, 2.228, 2.241], "mean_distance_from_an_empty_site_of_O_to_its_neighbours_Å": [2.163, 2.178, 2.194]}, "charge_0": {"change_in_formation_energy_meV": [-18, 0, 12], "mean_distance_from_F_to_its_3_nearest_Hf_Å": [2.21, 2.223, 2.237], "mean_distance_from_an_empty_site_of_O_to_its_neighbours_Å": [2.097, 2.111, 2.124]}, "charge_-1": {"change_in_formation_energy_meV": [22, 0, -24], "mean_distance_from_F_to_its_3_nearest_Hf_Å": [2.209, 2.223, 2.237], "mean_distance_from_an_empty_site_of_O_to_its_neighbours_Å": [2.036, 2.047, 2.057]}, "(+1/0)_above_the_valence_band_eV": [5.099, 5.082, 5.07], "(0/-1)_above_the_valence_band_eV": [5.327, 5.287, 5.251]}, "biaxial_strain_on_(0 0 1)": {"strain_%": [-2.0, -1.0, 0.0, 1.0, 2.0], "stress_GPa": [-10.51, -5.04, 0.0, 4.52, 8.34], "volume_change_per_unit_strain": 1.42, "band_gap_eV": [6.093, 6.098, 6.085, 6.081, 6.102], "rise_of_the_valence_top_beyond_its_mean_slope_meV": [17, -2, 0, -3, -18], "charge_+1": {"change_in_formation_energy_meV": [-30, -18, 0, 1, -14], "the_same_at_the_conduction_band_meV": [-22, -6, 0, -4, 2], "mean_distance_from_F_to_its_3_nearest_Hf_Å": [2.205, 2.217, 2.228, 2.241, 2.253], "mean_distance_from_an_empty_site_of_O_to_its_neighbours_Å": [2.147, 2.163, 2.178, 2.194, 2.209]}, "charge_0": {"change_in_formation_energy_meV": [-55, -18, 0, 4, 0], "mean_distance_from_F_to_its_3_nearest_Hf_Å": [2.197, 2.21, 2.223, 2.237, 2.251], "mean_distance_from_an_empty_site_of_O_to_its_neighbours_Å": [2.083, 2.097, 2.111, 2.124, 2.137]}, "charge_-1": {"change_in_formation_energy_meV": [-66, -8, 0, -10, -26], "mean_distance_from_F_to_its_3_nearest_Hf_Å": [2.197, 2.21, 2.223, 2.237, 2.251], "mean_distance_from_an_empty_site_of_O_to_its_neighbours_Å": [2.026, 2.036, 2.047, 2.057, 2.066]}, "(+1/0)_above_the_valence_band_eV": [5.056, 5.082, 5.082, 5.085, 5.096], "(0/-1)_above_the_valence_band_eV": [5.277, 5.298, 5.287, 5.274, 5.261]}, "uniaxial_stress_along_[1 0 0]": {"strain_%": [-1.0, 0.0, 1.0], "stress_GPa": [-3.36, 0.0, 3.11], "volume_change_per_unit_strain": 0.54, "band_gap_eV": [6.071, 6.085, 6.102], "charge_+1": {"change_in_formation_energy_meV": [12, 0, -16], "the_same_at_the_conduction_band_meV": [-3, 0, 1], "mean_distance_from_F_to_its_3_nearest_Hf_Å": [2.224, 2.228, 2.233], "mean_distance_from_an_empty_site_of_O_to_its_neighbours_Å": [2.171, 2.178, 2.185]}, "charge_0": {"change_in_formation_energy_meV": [-14, 0, 8], "mean_distance_from_F_to_its_3_nearest_Hf_Å": [2.219, 2.223, 2.228], "mean_distance_from_an_empty_site_of_O_to_its_neighbours_Å": [2.105, 2.111, 2.117]}, "charge_-1": {"change_in_formation_energy_meV": [-28, 0, 20], "mean_distance_from_F_to_its_3_nearest_Hf_Å": [2.22, 2.223, 2.227], "mean_distance_from_an_empty_site_of_O_to_its_neighbours_Å": [2.042, 2.047, 2.051]}, "(+1/0)_above_the_valence_band_eV": [5.055, 5.082, 5.106], "(0/-1)_above_the_valence_band_eV": [5.274, 5.287, 5.299]}}, "run_times": ["HSE06 relaxation and search for lower states of the perfect supercell, in the DFT code (144 atoms): 43 s on one H200.", "HSE06 relaxation and search for lower states, in the DFT code, 3 runs (143 atoms): 47 to 55 s each on one H200.", "HSE06 relaxations and searches for lower states under strain of the perfect supercell, in the DFT code, 3 runs (144 atoms): 71 to 142 s each on one H200.", "HSE06 relaxations and searches for lower states under strain, in the DFT code, 3 runs (143 atoms): 256 to 371 s each on one H200.", "DD-r²SCAN relaxation and search for lower states of the perfect supercell, in the DFT code (144 atoms): 57 s on one H100.", "DD-r²SCAN relaxation and search for lower states, in the DFT code, 3 runs (143 atoms): 76 to 89 s each on one H200.", "r²SCAN relaxation and search for lower states of the perfect supercell, in the DFT code (144 atoms): 171 s on 16 vCPUs (AMD EPYC).", "r²SCAN relaxation and search for lower states, in the DFT code, 3 runs (143 atoms): 460 to 659 s each on 16 vCPUs (AMD EPYC, Intel Xeon)."]}